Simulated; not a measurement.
{"film": "amorphous SnO₂", "defect": "one H in an oxygen vacancy", "series": "Single H atoms in oxygen vacancies in amorphous SnO₂, from site to site", "method": "Plane-wave PAW DFT in our DFT code, at the one k-point (¼, ¼, ¼) and at the film's own fixed lattice. r²SCAN found the structures, with the middle of a smooth cutoff at 330 eV in the searches and then at 540 eV. HSE06, DD-PBE0 and HISS are single points at those structures, at 510 eV. DD-PBE0 has 1/ε∞ = 0.259 of exact exchange, by the film's calculated ε∞, and HISS is a double range-separated hybrid. An even number of electrons was relaxed without spin, and then tested for a lower magnetic state in r²SCAN, but in the hybrids only at saddles with a narrow gap. \"HSE06, relaxed\" is no single point, but has each structure converged again in HSE06. At each charge DFT relaxed starting structures about the site, and for a full shell that stayed there a learned potential proposed more. The lowest form at the site was taken, which needn't be the lowest in the cell. Where hops were searched, it then settled, step by step, into any lower minimum that it reaches with its electrons kept, either over less than 0.2 eV or, if that minimum is no hop away, by a way no higher than its lowest hop. Values are for the settled form unless they say otherwise. Only forms with the H on metal were searched, and a hydroxyl beside trapped electrons may lie lower, as one did by 1.1 eV in r²SCAN in a cell of amorphous SnO₂. Further electrons count as the defect's if a metal within 4.2 Å of the H has a good share of them, so their trap may be a new bond beside it. Some starts at −1 moved metals, an O or the H by 1 to 3 Å to make room for one, and how fast such a form arises is unknown. The learned potential followed up only the first round of those starts, and only where that gave a new or lower form. A hop moves an O or H by over 1.5 Å to another site, or changes what an H is bonded to. It keeps any trapped electrons at every minimum and saddle on its way, and in r²SCAN has a barrier back of at least 0.15 eV. Its barrier is r²SCAN's highest saddle over the start, with no zero-point energy or correction for images. Where it has several, those within 0.1 eV of that one were tested too, and some lower ones, as where its prefactor is large. Its rate adds the waiting time over any of them that lengthens the wait by a quarter or more in some method. An untested one may still be the slowest. A rate is along that one way, and counts no time in any minimum but the start. A hop's end may fall further. A single hop may be undone, so these aren't the activation energies of diffusion. Climbing-image nudged elastic bands (NEBs) ran towards the likeliest neighbouring minima. A saddle was sought at each hump, and any that converged was relaxed down both sides, until saddles, or NEBs with no hump, joined the two ends, or a few rounds had run. The lowest hops found are given, with each sort of end in turn. Rates are from harmonic transition-state theory with quantum modes and no thermal expansion, times Skodje and Truhlar's tunnelling factor for a parabolic barrier. A prefactor is one saddle's rate divided by exp(−barrier/kT), so it includes the zero-point energy, which the barrier leaves out. Every method's rate has r²SCAN's prefactor, in which any other mode within 15 cm⁻¹ of zero counts as 15. The modes are the whole cell's, at the lower cutoff. Structures and charges are r²SCAN's. A metal counts as bonded to O and to H within 2.6 and 2.35 Å for Sn. A bond to O is broken or made if it passes that by 0.15 Å on both sides. Coordinates are in Å from the O, the vacant site, the H or the middle of two H.", "film's_making": "The film is modelled by 6 cubic and periodic cells of 156 atoms, with no surface and no hydrogen of their own. They're fully oxidised (Sn at +4), so no cation dopes them, and they have no carriers. A learned potential cooled each from a melt, at 30 K/ps from 1,900 to 700 K, at no pressure. r²SCAN relaxed the cells to zero pressure, though a cube keeps a shear stress, mostly of 1 to 2 GPa, and aged them: it put a vacancy (neutral, and +2) or a proton at each O, or a hydride beside each metal atom, relaxed, undid that and relaxed again, and kept forms that were over 0.04 eV lower with no O–O or metal–metal bond. A wider search can still find lower ones. A sputtered or ALD film isn't made so, and its structure may differ.", "known_errors": "A random sample of defects was repeated, across some tens of amorphous oxides of In or Sn with various other cations. At the same structures, 55 r²SCAN barriers differed in VASP by 0.04 eV (root mean square; 5% of their mean). Against the RPA at the same structures, 227 barriers differed by 14% of their mean in r²SCAN, 8% in HSE06, 7% in DD-PBE0 and 18% in HISS (root mean squares). On average r²SCAN's were 7% lower, and HISS's 7% higher. The following tests are of the same methods in amorphous In–Ga–Zn oxides, and not in this film. At 34 sites r²SCAN's search was repeated with twice the effort and another seed. Of their 50 lowest barriers, 37 stayed within 0.05 eV. The rest moved by a median of 24%, and three several-fold, mostly as the defect began in another form. At the full cutoff and with opposite finite differences, 12 hops' r²SCAN prefactors moved by 0.08 of a decade (root mean square; 20%), but the harmonic approximation itself wasn't tested. Converged again in cells eight times as large, in r²SCAN at the lower cutoff, 61 barriers moved by 0.10 eV (root mean square; 12% of their mean), and most where the defect rearranges the film widely. Nine more had saddles whose filled level lay over r²SCAN's conduction edge or within 0.3 eV of it, and at least four of those ionised. Even with their electrons kept at the defect, the nine fell by 25% on average (17% in HSE06 at those structures), and two by over 75%.", "lab_check": "Nothing that this method gives for defects in this film has been checked against measurements. Against six measured amorphous oxides with Sn or Mg, HSE06's gaps were on average 31% too narrow, and HISS's and DD-PBE0's 12 and 15% off (root mean squares). What follows is of the same method in oxides of In, Ga and Zn alone. We found no measured barrier or rate that is known to be this defect's, so these values are unchecked. Models of films' anneals and transistors' drift that were built on like calculations have missed their tests against measurements.", "cell": {"atoms": "Sn52 O104", "side_Å": 12.57, "film's_density_g/cm³": 6.41}, "site": "cell 5, site 87 (Sn3), an O that was chosen at random, apart from its cell's others", "charges": [{"charge": "+1", "start": {"vacant_O_site_in_the_perfect_film": {"its_metals_(and_how_many_O_each_has)": "Sn at 2.03 Å (6 O), Sn at 2.06 Å (6 O), Sn at 2.08 Å (6 O)", "Bader_charge_e": -1.3, "electron's_potential_energy_over_the_mean_at_O_eV": 0.5}, "hydrogen_is": "H on metal", "hydrogen": [{"nearest_O_Å": 2.483, "its_metals": "Sn at 1.96 Å (5 O), Sn at 2.01 Å (5 O)", "Bader_charge_e": -0.48}]}, "search": "36 relaxations at neighbouring places, 13 NEBs and 14 saddles", "ionising": "It can give electrons to the conduction band, as it becomes a hydroxyl. In r²SCAN the lowest such way found has its top 0.59 eV over the start. That is only an upper bound, and has no rate, since the band lies well over its true edge at this k-point. That way is lower than any hop that was found at this charge, so in r²SCAN it would probably ionise first.", "hops": [{"hop": "from H on metal to a hydroxyl", "saddles_on_the_way": 1, "H_moves_Å": [2.46], "film's_change": {"furthest_move": "O by 1.15 Å", "move_over_0.5_Å": "2 O and 1 Sn", "bonds_broken": "1 Sn–O", "bonds_made": "1 Sn–O"}, "saddle": {"its_unstable_mode_moves_most": "H", "hydrogen": [{"nearest_O_Å": 1.688, "its_metals": "Sn at 1.72 Å (5 O)", "Bader_charge_e": -0.07}], "atoms_within_3.5_Å_of_the_moving_H_xyz": "H 0.00 0.00 0.00; O -0.07 0.04 -1.69; Sn 1.08 1.11 0.74; O -2.17 -0.72 1.75; O 2.89 0.07 0.33; O -0.62 2.23 1.82; O 1.76 2.11 -1.16; O -2.83 0.53 -0.87; Sn -1.84 -0.47 -2.45; Sn 0.98 -1.41 -2.60; O 1.85 0.52 2.57; O -0.84 -2.33 -2.13; O -0.45 -3.19 0.80; Sn -0.94 -2.19 2.41", "imaginary_wavenumber_cm⁻¹": 719}, "end": {"hydrogen_is": "a hydroxyl", "hydrogen": [{"nearest_O_Å": 0.983, "next_O_Å": 2.68, "between_those_O_Å": 2.86, "nearest_O's_metals": "Sn at 2.06 Å (6 O), Sn at 2.11 Å (6 O)", "Bader_charge_e": 0.53}], "trapped_electrons": {"of_the_highest_filled_level": "Sn with 5 O has 26% (and gains 0.93 e)"}}, "end_over_the_start_eV": {"r²SCAN": 0.06, "HSE06": -0.14, "DD-PBE0": -0.14, "HISS": -0.17, "HSE06, relaxed": -0.15}, "barrier_eV": {"r²SCAN": 1.11, "HSE06": 0.95, "DD-PBE0": 0.94, "HISS": 0.86, "HSE06, relaxed": 0.95}, "barrier's_range_across_methods": {"eV": 0.25, "percent_of_their_mean": 26}, "zero-point_change_eV": 0.02, "rates": {"100 °C": {"prefactor_THz": 6.6, "log10_of_the_rate_per_second": {"r²SCAN": -2.2, "HSE06": 0.0, "DD-PBE0": 0.1, "HISS": 1.2, "HSE06, relaxed": 0.0}, "range_in_decades": 3.4, "H's_rate_over_D's": 1.6}, "250 °C": {"prefactor_THz": 7.3, "log10_of_the_rate_per_second": {"r²SCAN": 2.1, "HSE06": 3.7, "DD-PBE0": 3.8, "HISS": 4.5, "HSE06, relaxed": 3.7}, "range_in_decades": 2.4, "H's_rate_over_D's": 1.4}, "400 °C": {"prefactor_THz": 7.8, "log10_of_the_rate_per_second": {"r²SCAN": 4.6, "HSE06": 5.8, "DD-PBE0": 5.8, "HISS": 6.4, "HSE06, relaxed": 5.8}, "range_in_decades": 1.9, "H's_rate_over_D's": 1.4}}}, {"hop": "H moves among the metals", "saddles_on_the_way": 1, "H_moves_Å": [2.49], "film's_change": {"furthest_move": "O by 1.11 Å", "move_over_0.5_Å": "8 O and 5 Sn", "bonds_broken": "6 Sn–O", "bonds_made": "6 Sn–O"}, "saddle": {"its_unstable_mode_moves_most": "H", "hydrogen": [{"nearest_O_Å": 2.313, "its_metals": "Sn at 1.90 Å (5 O), Sn at 2.23 Å (5 O)", "Bader_charge_e": -0.4}], "atoms_within_3.5_Å_of_the_moving_H_xyz": "H 0.00 0.00 0.00; Sn 0.12 0.02 -1.90; Sn -0.09 2.18 0.46; O 1.84 1.37 0.31; O -0.96 1.75 -1.38; O -1.50 -1.71 1.20; O -1.91 -0.62 -1.62; O 1.48 -1.55 1.69; O 1.96 -0.58 -1.90; Sn 1.84 0.29 2.11; O 0.59 1.82 2.48; O -1.84 2.70 1.16", "imaginary_wavenumber_cm⁻¹": 203}, "end": {"hydrogen_is": "H on metal", "hydrogen": [{"nearest_O_Å": 2.219, "its_metals": "Sn at 1.69 Å (4 O)", "Bader_charge_e": -0.26}]}, "end_over_the_start_eV": {"r²SCAN": 0.95, "HSE06": 1.12, "DD-PBE0": 1.12, "HISS": 1.3, "HSE06, relaxed": 1.13}, "barrier_eV": {"r²SCAN": 1.49, "HSE06": 1.66, "DD-PBE0": 1.68, "HISS": 1.93, "HSE06, relaxed": 1.67}, "barrier's_range_across_methods": {"eV": 0.45, "percent_of_their_mean": 26}, "zero-point_change_eV": -0.08, "rates": {"100 °C": {"prefactor_THz": 27.0, "log10_of_the_rate_per_second": {"r²SCAN": -6.6, "HSE06": -9.0, "DD-PBE0": -9.2, "HISS": -12.7, "HSE06, relaxed": -9.2}, "range_in_decades": 6.0, "H's_rate_over_D's": 1.2}, "250 °C": {"prefactor_THz": 18.0, "log10_of_the_rate_per_second": {"r²SCAN": -1.1, "HSE06": -2.8, "DD-PBE0": -2.9, "HISS": -5.3, "HSE06, relaxed": -2.9}, "range_in_decades": 4.3, "H's_rate_over_D's": 1.2}, "400 °C": {"prefactor_THz": 15.0, "log10_of_the_rate_per_second": {"r²SCAN": 2.1, "HSE06": 0.7, "DD-PBE0": 0.6, "HISS": -1.3, "HSE06, relaxed": 0.7}, "range_in_decades": 3.3, "H's_rate_over_D's": 1.1}}}]}], "note_on_the_runs": "A run of rough relaxations has up to four, with the time of all and the steps of the longest.", "run_times": ["rough r²SCAN relaxations of a search, in our DFT code, 9 runs (156 atoms): 467 to 1,178 s each on 4 vCPUs (AMD EPYC, Intel Xeon).", "rough r²SCAN bands, with their saddles and descents, in our DFT code, 13 runs (156 atoms): 160 to 5,436 s each on 4 vCPUs (AMD EPYC, Intel Xeon).", "r²SCAN saddle search and single point, in our DFT code, 3 runs (156 atoms): 219 to 577 s each on 8 vCPUs (AMD EPYC, Intel Xeon).", "single points in HSE06, DD-PBE0, HISS, with the search for lower states, in our DFT code, 4 runs (156 atoms): 37 to 47 s each on one H100.", "HSE06 saddle search and single point, in our DFT code, 2 runs (156 atoms): 28 to 33 s each on one H100.", "r²SCAN relaxation and single point, in our DFT code, 2 runs (156 atoms): 312 to 356 s each on 8 vCPUs (Intel Xeon).", "HSE06 relaxation and single point, in our DFT code, 2 runs (156 atoms): 25 to 31 s each on one H100.", "the whole cell's rough r²SCAN force constants, by finite differences, in our DFT code, 3 runs (156 atoms): 141 to 164 s each on one H100."]}